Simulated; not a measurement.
{"formula": "Sn3O4", "space_group": "P4_2/mbc", "property": "Bader charges", "method": {"name": "r²SCAN, with Bader's analysis of the density", "program": "our DFT code", "known_error": "In our tests on over 100 crystals, our DFT code's and VASP's mean charges of an element differed by 0.01 e in the median, and by about 0.3 e at most, in perchlorates, where our DFT code's match a calculation with all the electrons."}, "notes": ["Sites are numbered by element in the order of the structure's list, and are given only where an element's atoms differ by 0.05 e or more.", "A Bader charge is not an oxidation state: in a salt it's usually smaller, and in an alloy it also counts how the atoms share the space.", "Our own script averages the atoms' charges, and gives any maximum of the density on a bond between two like atoms of a non-metal or metalloid to those atoms.", "The values leave out spin–orbit coupling.", "The remaining notes are on the crystal's structure and ground state.", "The gap in r²SCAN is typically 20 to 30% too narrow, by our tests."], "structure": {"cell": {"a": 8.679, "c": 6.221}, "sites": [["Sn", "4d", 0, 0.5, 0.25], ["Sn", "8h", 0.1482, 0.1657, 0], ["O", "8g", 0.3314, 0.8314, 0.25], ["O", "8h", 0.1002, 0.6245, 0]], "relaxed_in": "r²SCAN", "starting_structure": "a guess, made by putting other elements into another crystal's structure, and relaxing or resizing it with learned potentials"}, "values": {"mean_charges_e": {"Sn": 1.77, "O": -1.33}, "charges_of_unlike_sites_e": {"Sn1": 2.54, "Sn2": 1.39}, "mean_basin_volumes_Å3": {"Sn": 19.8, "O": 14.4}}, "ground_state": {"method": "r²SCAN", "program": "our DFT code", "energy_above_hull_meV_per_atom": 38, "magnetic_order": "none"}, "notes_on_the_results": {"notes": ["The remaining notes are on the crystal's structure and ground state.", "The crystal's relaxation began in space group Pbam with 28 atoms in the primitive cell, and ended within 0.03 Å of the higher symmetry of space group P4_2/mbc."]}, "run_times": {"this_property": ["Our DFT code, r²SCAN single point with Bader charges (28 atoms, 72 k-points): 14 s on 16 vCPUs (AMD EPYC)."]}}